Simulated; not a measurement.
{"series": "Local modes of an atom on a site of P in zinc-blende InP", "what_changes": "the atom, with its charge", "about": "These values are gathered from the members' own records, and the series may have further members that aren't given here. A pair of members is compared in the methods that have both. The methods disagree on it if two put it in opposite orders, each by more than any stated margin, and it's otherwise too close to tell if one is within that margin. Signs are counted likewise. A percentage is null where the mean size is within the margin. Agreement between methods doesn't show that they're right.", "quantities": [{"quantity": "the harmonic wavenumber of the highest local vibrational mode of the defect's light atoms and their neighbours, in cm⁻¹", "methods_and_checks": ["Plane-wave PAW DFT in VASP, by finite displacements, in cells of 64 to 224 sites. Each method relaxes the defect itself, on one fixed lattice. A mode counts as local only outside the host's phonon bands, so a defect with none may still vibrate faster than one whose mode lies in a gap between them. Another method's value is for the mode that is highest in r²SCAN, though it may not be that method's own highest. It's r²SCAN's value times their ratio, which may be from a smaller cell or fewer k-points. A small v is a vacancy. For modes of heavier atoms, r²SCAN passed a check against 45 measured lines in semiconductors, with none in an oxide. It found no mode for one. Its harmonic values of the rest were 2.0% off on average and 9% at worst, and its changes between defects in one host were 8% off, with the right sign in 269 of the 270 that were over 3%. HSE06 was about 2% off, and PBEsol and RPBE 3 to 4% too low."], "members": [{"member": "C_P(-1)", "note": "In r²SCAN it lies 54% above the host's phonon bands. The light atom with the largest share is C (95%), which is nearest to In at 2.23 Å and In at 2.23 Å.", "r²SCAN": 526.0, "HSE06": 527.0, "PBEsol": 512.0, "RPBE": 522.0}, {"member": "N_P(0)", "note": "In r²SCAN it lies 27% above the host's phonon bands. The light atom with the largest share is N (94%), which is nearest to In at 2.26 Å and In at 2.26 Å.", "r²SCAN": 435.0, "HSE06": 441.0, "PBEsol": 425.0, "RPBE": 426.0}, {"member": "O_P(+1)", "note": "In r²SCAN it lies in the gap between the host's phonon bands, from 179 to 295 cm⁻¹. The light atom with the largest share is O (65%), which is nearest to In at 2.37 Å and In at 2.37 Å.", "r²SCAN": 258.0, "HSE06": 262.0, "PBEsol": 264.0, "RPBE": 265.0}, {"member": "O_P(0)", "note": "In r²SCAN it lies in the gap between the host's phonon bands, from 179 to 295 cm⁻¹. The light atom with the largest share is O (92%), which is nearest to In at 2.32 Å and In at 2.32 Å. It's sensitive to the cell's size.", "r²SCAN": 246.0, "PBEsol": 250.0, "RPBE": 254.0}, {"member": "Si_P(-1)", "note": "In r²SCAN it lies 7% above the host's phonon bands. The light atom with the largest share is Si (71%), which is nearest to In at 2.53 Å and In at 2.53 Å.", "r²SCAN": 364.0, "HSE06": 365.0, "PBEsol": 351.0, "RPBE": 363.0}], "agreement": {"margin": 10.0, "all methods": {"on_each_member's_sign": {"agree": 5, "disagree": 0}, "on_each_pair's_order": {"agree": 10, "disagree": 0}}, "PBEsol against r²SCAN": {"on_each_member's_sign": {"agree": 5, "disagree": 0}, "on_each_pair's_order": {"agree": 10, "disagree": 0}, "mean_difference": -5.4, "mean_absolute_difference_as_percent_of_the_mean_size": 2.6, "mean_absolute_difference_in_changes_between_members_as_percent_of_their_mean_size": 7.7}, "RPBE against r²SCAN": {"on_each_member's_sign": {"agree": 5, "disagree": 0}, "on_each_pair's_order": {"agree": 10, "disagree": 0}, "mean_difference": 0.2, "mean_absolute_difference_as_percent_of_the_mean_size": 1.6, "mean_absolute_difference_in_changes_between_members_as_percent_of_their_mean_size": 6.1}, "HSE06 against r²SCAN": {"on_each_member's_sign": {"agree": 4, "disagree": 0}, "on_each_pair's_order": {"agree": 6, "disagree": 0}, "mean_difference": 3.0, "mean_absolute_difference_as_percent_of_the_mean_size": 0.8, "mean_absolute_difference_in_changes_between_members_as_percent_of_their_mean_size": 2.1}}}]}